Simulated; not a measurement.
{"title": "Ordered monolayers of R–COOH (R = pentafluorophenyl) on bare monoclinic HfO₂(001)", "method": "Plane-wave PAW DFT in VASP 6.6.1, at 0 K with no vibrations. rev-vdW-DF2 relaxed the structures, and r²SCAN+rVV10, optB88-vdW and BEEF-vdW are single points on those. The three vdW-DFs use VASP's recommended PAW datasets at 500 eV, and r²SCAN+rVV10 harder ones at 600 eV. The single points have real-space projectors, a dipole correction and on a metal a finer mesh of k-points than the relaxations. Smearing is Gaussian, of 0.15 eV on a metal and otherwise 0.03, and energies are extrapolated to none. At each density, rigid molecules with extended chains were packed from random starts, the learned potential PET-MAD-S with D3 relaxed and varied the best of those, and DFT relaxed the lowest few. The free molecule is the lowest of up to four conformers, with its chain extended. A second search on the potential began from the lowest arrangements of the heads and their protons that it had found with ethyl tails.", "known_errors": "This kind of calculation missed our marks against measured monolayers, each of which was compared at its measured density, or else at the one with the lowest energy per molecule. For 33 layers the change of work function was off by 0.5 to 0.6 eV (69 to 87%, by the functional), mostly too negative, which is about as poor as guessing one value. Only 8 of those were measured from a clean face, and there rev-vdW-DF2 was off by 0.4 eV (56%). The tilts of 22 were off by 23° (109%), mostly too large. The thicknesses of 13 were off by 18%, and the densities of 18 by 19%, both mostly too small. The energies are unchecked. A second, harder search of 55 random layers found a packing over 0.1 eV lower for 3 of them, by up to 0.3 eV (16%). It moved their changes of work function, which depend strongly on the packing, by about 0.14 eV (12%) on average, and by up to 1.6 eV. Finer k-points moved 16 layers' energies by at most 0.02 eV (0.3% on average). The layer is a perfect crystal with at most three molecules in its cell, on a flat face. So small a cell can space the heads unevenly, which overstates a layer's crowding. A real layer has disordered chains, domains and pinholes, and may rebuild the face, as thiolates do on Cu, Ag and Au by binding adatoms. The search started from the stated form of the head, with acidic protons free to move, so another form may be lower. No barrier to forming the layer, or to its falling apart, was calculated. The energies leave out the entropy that a gas loses on binding, and any solvent, so they don't by themselves say which density forms. ", "face": {"name": "bare monoclinic HfO₂(001)", "made": "The slab was cut from the bulk crystal, with 4 trilayers, of which the lowest is held. Its back is bare and relaxed. It keeps the lattice constants of r²SCAN+rVV10, and was relaxed again in each layer's own cell.", "reference": "In some cells the clean face takes another form, which in rev-vdW-DF2 lowers its energy by 0.26 eV per nm², and changes its work function by +0.32 eV. The energies and changes of work function all count from that form, whose gain per area and vacuum level are from runs in one such cell."}, "molecule": {"formula": "C₇HF₅O₂", "smiles": "OC(=O)c1c(F)c(F)c(F)c(F)c1F", "R": "pentafluorophenyl"}, "equation": "R–COOH → RCOO* + H*", "notation": "* marks what is on the face, and a negative energy is downhill from the clean face and the gas. The H* is on one of the face's anions. A tilt is from the face's normal, and the thickness runs from the clean face's highest atom to each molecule's highest, both other than H, and is averaged over the cell's molecules. The change of work function is that of the vacuum level over the face, against that under the slab. It leaves out band bending.", "layers": [{"molecules_per_nm²": 3.79, "area_per_molecule_Å²": 26.4, "molecules_in_the_cell": 2, "k_points": "2×3", "energy_of_the_equation_per_molecule_eV": {"rev-vdW-DF2": -2.73, "r²SCAN+rVV10": -3.14, "optB88-vdW": -3.1, "BEEF-vdW": -2.12}, "energy_per_area_in_rev-vdW-DF2_eV_per_nm²": -10.4, "change_of_work_function_eV": {"rev-vdW-DF2": -1.17, "r²SCAN+rVV10": -1.23, "optB88-vdW": -1.16, "BEEF-vdW": -1.1}, "tilt_of_each_tail_degrees": [29, 29], "thickness_Å": 6.1, "each_molecule's_bonds_to_the_face_Å": ["O–Hf 2.27, O–Hf 2.29, O–Hf 2.48", "O–Hf 2.27, O–Hf 2.30, O–Hf 2.48"], "packings_relaxed_with_the_potential": 474, "DFT's_other_packings_above_it_eV_per_molecule": [0.0, 0.19, 0.2], "notes_on_the_results": {"doubts": ["One of the face's O has moved by 0.8 Å under the layer, and the values include that change of the face."]}}, {"molecules_per_nm²": 2.53, "area_per_molecule_Å²": 39.6, "molecules_in_the_cell": 2, "k_points": "2×3", "energy_of_the_equation_per_molecule_eV": {"rev-vdW-DF2": -2.94, "r²SCAN+rVV10": -3.33, "optB88-vdW": -3.24, "BEEF-vdW": -2.44}, "energy_per_area_in_rev-vdW-DF2_eV_per_nm²": -7.4, "change_of_work_function_eV": {"rev-vdW-DF2": -1.2, "r²SCAN+rVV10": -1.25, "optB88-vdW": -1.2, "BEEF-vdW": -1.13}, "tilt_of_each_tail_degrees": [31, 26], "thickness_Å": 6.2, "each_molecule's_bonds_to_the_face_Å": ["O–Hf 2.08, O–Hf 2.28", "O–Hf 2.11, O–Hf 2.25"], "packings_relaxed_with_the_potential": 400, "DFT's_other_packings_above_it_eV_per_molecule": [0.0, 0.13, 0.4], "notes_on_the_results": {"doubts": ["One of the face's O has moved by 2.0 Å under the layer, and the values include that change of the face."]}}, {"molecules_per_nm²": 1.9, "area_per_molecule_Å²": 52.8, "molecules_in_the_cell": 1, "k_points": "3×2", "energy_of_the_equation_per_molecule_eV": {"rev-vdW-DF2": -3.0, "r²SCAN+rVV10": -3.4, "optB88-vdW": -3.3, "BEEF-vdW": -2.46}, "energy_per_area_in_rev-vdW-DF2_eV_per_nm²": -5.7, "change_of_work_function_eV": {"rev-vdW-DF2": -0.96, "r²SCAN+rVV10": -0.98, "optB88-vdW": -0.96, "BEEF-vdW": -0.91}, "tilt_of_each_tail_degrees": [48], "thickness_Å": 5.0, "each_molecule's_bonds_to_the_face_Å": ["O–Hf 2.12, O–Hf 2.30"], "packings_relaxed_with_the_potential": 218, "DFT's_other_packings_above_it_eV_per_molecule": [0.14, 0.38]}], "between_the_densities": {"molecules_per_nm²_with_the_lowest_energy_per_molecule": {"rev-vdW-DF2": 1.9, "r²SCAN+rVV10": 1.9, "optB88-vdW": 1.9, "BEEF-vdW": 1.9}, "one_density_is_within_0.05_eV_of_the_lowest_in_every_method": true, "energy_of_each_added_molecule_eV": {"from 1.90 to 2.53 per nm²": {"rev-vdW-DF2": -2.7, "r²SCAN+rVV10": -3.1, "optB88-vdW": -3.1, "BEEF-vdW": -2.4}, "from 2.53 to 3.79 per nm²": {"rev-vdW-DF2": -2.3, "r²SCAN+rVV10": -2.7, "optB88-vdW": -2.8, "BEEF-vdW": -1.5}}, "note": "An added molecule's energy is a small difference between two layers, which magnifies their errors several times."}, "structure_of_one_layer": {"molecules_per_nm²": 3.79, "cell_Å": [[10.179, 0.0, 0.0], [0.0, 5.184, 0.0], [0.0, 0.0, 36.0]], "atoms_Å": ["O 4.04 3.69 1.00 held", "O 1.29 1.03 1.26 held", "Hf 2.81 4.95 1.89 held", "Hf 0.11 2.40 2.10 held", "O 1.55 3.67 2.67 held", "O 3.63 1.30 3.00 held", "O 3.94 3.97 3.58", "O 0.87 1.61 4.00", "Hf 2.47 2.81 4.47", "Hf 4.75 0.22 4.83", "O 1.25 4.19 5.29", "O 3.18 1.31 5.74", "O 3.60 3.85 6.16", "O 0.43 0.96 6.69", "Hf 2.07 4.96 7.11", "Hf 4.31 2.38 7.47", "O 0.86 3.54 7.93", "O 2.76 1.32 8.37", "O 3.19 3.96 8.80", "O 5.09 1.59 9.32", "Hf 1.64 2.74 9.75", "Hf 3.97 0.16 10.14", "O 0.49 4.18 10.59", "O 2.15 0.96 10.85", "O 9.13 3.69 1.00 held", "O 6.38 1.03 1.26 held", "Hf 7.90 4.95 1.89 held", "Hf 5.20 2.40 2.10 held", "O 6.64 3.67 2.67 held", "O 8.72 1.30 3.00 held", "O 9.02 3.97 3.58", "O 5.96 1.61 4.00", "Hf 7.56 2.81 4.47", "Hf 9.84 0.22 4.83", "O 6.34 4.19 5.29", "O 8.27 1.31 5.74", "O 8.69 3.85 6.16", "O 5.52 0.96 6.69", "Hf 7.16 4.96 7.11", "Hf 9.40 2.38 7.47", "O 5.95 3.54 7.93", "O 7.85 1.32 8.37", "O 8.28 3.96 8.80", "O 0.00 1.59 9.32", "Hf 6.73 2.74 9.75", "Hf 9.06 0.16 10.14", "O 5.58 4.19 10.59", "O 7.24 0.96 10.85", "O 8.23 3.35 11.35", "C 8.99 2.68 12.16", "O 9.46 1.53 11.94", "C 9.33 3.33 13.46", "C 10.43 2.92 14.24", "F 11.27 1.96 13.80", "C 10.74 3.50 15.46", "F 11.80 3.08 16.17", "C 9.97 4.56 15.94", "F 10.27 5.14 17.11", "C 8.88 5.00 15.20", "F 8.10 5.99 15.68", "C 8.57 4.39 13.99", "F 7.45 4.82 13.37", "O 3.14 3.35 11.35", "C 3.90 2.68 12.16", "O 4.37 1.53 11.94", "C 4.24 3.33 13.46", "C 3.48 4.39 13.99", "F 2.36 4.81 13.37", "C 3.79 5.00 15.20", "F 3.01 5.99 15.68", "C 4.88 4.56 15.94", "F 5.19 5.15 17.10", "C 5.65 3.51 15.46", "F 6.72 3.09 16.17", "C 5.34 2.92 14.23", "F 6.19 1.97 13.79", "H 1.46 5.40 10.90", "H 6.55 0.22 10.90"]}, "run_times": ["rev-vdW-DF2 relaxation of a molecule in VASP, with the learned potential PET-MAD-S choosing the steps, 2 runs (15 atoms): 304 to 451 s each on 32 vCPUs (AMD EPYC).", "single points of a molecule in VASP, in rev-vdW-DF2, optB88-vdW, BEEF-vdW (15 atoms): 378 s on 32 vCPUs (AMD EPYC).", "single points of a molecule in VASP, in r²SCAN+rVV10 (15 atoms): 400 s on 32 vCPUs (AMD EPYC).", "search over packings with the learned potential PET-MAD-S and D3, 13 runs (70 to 102 atoms): 325 to 1,156 s each on 32 vCPUs (AMD EPYC, Intel Xeon).", "rev-vdW-DF2 relaxation in VASP, with the learned potential PET-MAD-S choosing the steps, 13 runs (63 to 102 atoms): 305 to 4,837 s each on 32 vCPUs (AMD EPYC, Intel Xeon).", "rev-vdW-DF2 relaxation in VASP, with the learned potential PET-MAD-S choosing the steps, 5 runs (48 atoms): 321 to 788 s each on 16 vCPUs (AMD EPYC).", "single points in VASP, in rev-vdW-DF2, optB88-vdW, BEEF-vdW, 4 runs (63 to 102 atoms): 334 to 2,556 s each on 32 vCPUs (AMD EPYC, Intel Xeon).", "single points in VASP, in r²SCAN+rVV10, 6 runs (48 to 102 atoms): 593 to 1,851 s each on 32 vCPUs (AMD EPYC, Intel Xeon).", "single points in VASP, in rev-vdW-DF2, with spin, 3 runs (63 to 102 atoms): 561 to 1,486 s each on 32 vCPUs (AMD EPYC, Intel Xeon).", "single points in VASP, in rev-vdW-DF2, optB88-vdW, BEEF-vdW, 2 runs (48 atoms): 523 to 559 s each on 16 vCPUs (AMD EPYC).", "search over packings with the learned potential PET-MAD-S and D3, 7 runs (59 to 63 atoms): 205 to 498 s each on 16 vCPUs (AMD EPYC, Intel Xeon)."]}